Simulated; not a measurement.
{"material": "P-4m2 Si₃Ge(112) [diamond structure (110)] on Pnma PrScO₃(100)", "family": "junctions of semiconductors and insulators", "design": {"substrate": "PrScO3", "film": "Si3Ge", "fit": 1}, "method": "One abrupt interface between two stoichiometric slabs in vacuum, at 0 K, with the film strained to the substrate. Indices are on the axes of each space group's standard setting. Each crystal was relaxed beforehand in r²SCAN+rVV10 in VASP. The learned potential PET-MAD ranked its faces and endings, and with D3 chose the arrangement, and but for magnetic metals and some other magnets set the film's thinning and inner displacements and each slab's far face, which DFT holds as they are. r²SCAN+rVV10 in our DFT code (PAW, 480 eV, dipole correction) relaxed up to 6 Å on each side of the interface, and the same atoms of each slab alone, for up to three pairs of endings. The values are those of the pair with the highest work of separation less the cost of its two cuts, which is the potential's less what the bare slabs gain in DFT. Band edges are those of the unstrained bulk crystals in HSE06, plus any spin–orbit shift from r²SCAN in VASP, lined up by the atoms' potentials in each slab's middle, and followed to the interface along any field there.", "check_against_measurements": {"summary": "The valence offsets were compared with published measurements on 103 pairs, whatever face was measured, and the conduction offsets on 40, many of them derived from measured gaps. They were 0.91 and 0.93 eV off (root mean square). Half of the valence offsets were within 0.38 eV, but 19 missed by over 1 eV, and the worst by 3.9 eV. Sorted afterwards, those with a face that is said to be made neutral by a partly filled plane, or with a warning of a field, did no better than predicting no change, and those with a gap of over 6 eV were about 1.2 eV off. The work and the dipole are unchecked. About a fifth of the library was added after this comparison: most of its magnets, ordered alloys and semimetals, every crystal of over 24 atoms, and those with Pr, Nd or a noble gas.", "properties": {"valence offset": {"bar": "missed, with a mean error in a change of 0.92 eV, against a bar of 0.35 and 1.76 for predicting no change", "least_change_taken_as_resolved": "0.95 eV"}, "conduction offset": {"bar": "missed, with a mean error in a change of 0.70 eV, against a bar of 0.35 and 1.42 for predicting no change", "least_change_taken_as_resolved": "0.95 eV"}}}, "warnings": ["The 4f electrons of Pr are held in the core, as for a trivalent atom, by pslibrary's PAW files with an added f projector that was set by agreement with VASP.", "In real PrScO₃, 4f levels can lie inside this gap, which may then be narrower by over 1 eV, with a higher valence edge, and neither code has them.", "Si₃Ge is a small ordered cell, which stands for a crystal whose mixed atoms are usually disordered. Its gap and band edges may differ from a random one's by a few tenths of an eV.", "Nothing tests how far the two crystals would react in time, or whether this interface could be grown. Other faces, endings or oxygen contents can give very different values."], "substrate": {"formula": "PrScO3", "space_group": "Pnma", "lattice_lengths_A": [5.805, 8.038, 5.608], "face": "(100)", "cells_in_the_ending": 1, "outer_planes_before_relaxing": "O₂, PrO at 0.9 Å, Sc₂O at 1.2 Å, Pr at 1.5 Å", "on_the_relaxed_bare_face": "each element's outermost atom lies at a depth of 0.0 Å for O, 0.7 Å for Pr and 0.9 Å for Sc", "hse06_gap_eV": 6.07, "r2scan_rvv10_gap_without_spin_orbit_coupling_eV": 4.87, "spin_orbit_coupling_included": true, "bare_ionisation_energy_eV": 7.08, "bare_electron_affinity_eV": 1.01}, "film": {"formula": "Si3Ge", "space_group": "P-4m2", "lattice_lengths_A": [3.868, 3.868, 5.496], "face": "(112)", "cells_in_the_ending": 1, "outer_planes_before_relaxing": "Si₃Ge, Si₃Ge at 2.0 Å", "on_the_relaxed_bare_face": "each element's outermost atom lies at a depth of 0.0 Å for Ge and 0.2 Å for Si", "note": "The lattice lengths are the unstrained crystal's, and the bare levels the strained film's.", "hse06_gap_eV": 0.82, "r2scan_rvv10_gap_without_spin_orbit_coupling_eV": 0.47, "spin_orbit_coupling_included": true, "bare_ionisation_energy_eV": 5.39, "bare_electron_affinity_eV": 4.57}, "fit": "1 cell of Si₃Ge(112) on 1 of PrScO₃(100), with [1-10] along [001], in 45.1 Å² and 122 atoms; the film is strained by +3.7% and +2.5% in the plane and −1.4% along its normal", "values": {"valence_offset_eV": 3.73, "conduction_offset_eV": -1.51, "work_of_separation_J_per_m2": 1.96, "shortest_distance_across_A": 1.71, "interface_dipole_eV": 2.05, "alignment": "straddling (type I), with the lower conduction edge in Si₃Ge and the higher valence edge in Si₃Ge"}, "standard_errors": {}, "definitions": {"valence_offset_eV": "The film's valence edge less the substrate's.", "conduction_offset_eV": "The film's conduction edge less the substrate's.", "work_of_separation_J_per_m2": "The energy to part the interface into two relaxed slabs, with the film still strained.", "shortest_distance_across_A": "The shortest distance between an atom of the substrate and one of the film.", "interface_dipole_eV": "How far joining raises the film's levels against the substrate's, from where a common vacuum level puts them."}, "search": ["the learned potential PET-MAD, with D3's dispersion, relaxed 32 placings, and has a work of separation of 2.01 J/m² for this one", "PrScO₃ ends, before relaxing and in one cell of its face, in O₂, PrO at 0.9 Å, Sc₂O at 1.2 Å, Pr at 1.5 Å", "Si₃Ge ends, before relaxing and in one cell of its face, in Si₃Ge, Si₃Ge at 2.0 Å", "Si₃Ge's indices are on its ordered cell's axes, and its (112) is the (110) face of its parent diamond structure", "the far face of Si₃Ge, away from the interface, is capped with hydrogen, which the count of atoms includes", "the potential has no spin, and was given La in place of Pr"], "other_endings": [], "bonding": "shortest distance across 1.71 Å (Si–O, the film's atom first); contacts within 1.17 times their covalent radii and 0.7 Å of both atoms' shortest: Si–O 4.4 per nm² at 1.71 Å, Ge–Pr 2.2 per nm² at 2.92 Å, Si–Pr 2.2 per nm² at 3.12 Å", "structure": {"cell_A": [[5.608, 0.0, 0.0], [0.0, 8.038, 0.0], [0.0, 0.0, 57.6]], "symbols": "O O Pr O Sc Sc O Pr O O O O Pr O Sc Sc O Pr O O O O Pr O Sc Sc O Pr O O O O Pr O Sc Sc O Pr O O O O Pr O Sc Sc O Pr O O O O Pr O Sc Sc O Pr O O O O Pr O Sc Sc O Pr O O Si Ge Si Si Si Ge Si Si Si Ge Si Si Si Ge Si Si Si Ge Si Si Si Ge Si Si Si Ge Si Si Si Ge Si Si Si Ge Si Si Si Ge Si Si Si Ge Si Si Si Ge Si Si H H H H", "substrate_atoms": 70, "positions_from_the_learned_potential_A": [[3.66, 3.91, 7.24], [3.66, 0.11, 7.25], [2.9, 6.03, 7.94], [0.49, 2.01, 7.86], [5.44, 0.1, 8.19], [5.44, 3.92, 8.19], [5.23, 6.03, 8.23], [2.77, 2.01, 8.3], [1.62, 4.41, 9.3], [1.62, 7.64, 9.3], [4.5, 3.62, 9.91], [4.5, 0.39, 9.91], [0.1, 6.03, 10.71], [2.24, 2.01, 10.81], [2.77, 0.02, 11.02], [2.77, 4.01, 11.02], [3.34, 6.03, 11.15], [5.54, 2.01, 11.35], [1.12, 4.46, 12.21], [1.12, 7.6, 12.21], [3.93, 3.58, 12.78], [3.93, 0.44, 12.78], [2.73, 6.03, 13.63], [0.58, 2.01, 13.73], [0.0, 0.0, 13.95], [0.0, 4.02, 13.95], [5.02, 6.03, 14.16], [2.88, 2.01, 14.26], [1.68, 4.46, 15.11], [1.68, 7.6, 15.11], [4.49, 3.58, 15.68], [4.49, 0.44, 15.68], [0.08, 6.03, 16.54], [2.22, 2.01, 16.64], [2.8, 0.0, 16.85], [2.8, 4.02, 16.85], [3.39, 6.03, 17.06], [5.53, 2.01, 17.16], [1.12, 4.46, 18.02], [1.12, 7.6, 18.02], [3.93, 3.58, 18.58], [3.93, 0.44, 18.58], [2.73, 6.03, 19.44], [0.58, 2.01, 19.54], [0.0, 0.0, 19.75], [0.0, 4.02, 19.75], [5.02, 6.03, 19.96], [2.88, 2.01, 20.06], [1.68, 4.46, 20.92], [1.68, 7.6, 20.92], [4.49, 3.61, 21.48], [4.5, 0.41, 21.48], [0.05, 6.03, 22.48], [2.35, 2.01, 22.56], [2.82, 8.01, 22.59], [2.81, 4.05, 22.59], [3.3, 6.03, 22.83], [5.57, 2.01, 22.87], [1.18, 4.3, 23.85], [1.18, 7.77, 23.84], [3.91, 3.73, 24.41], [3.91, 0.29, 24.4], [2.82, 6.01, 25.23], [0.36, 2.01, 25.21], [5.61, 7.98, 25.52], [5.6, 4.08, 25.54], [5.23, 6.03, 25.11], [2.66, 2.0, 25.4], [1.75, 4.14, 26.66], [1.76, 7.85, 26.65], [5.36, 6.03, 49.09], [1.03, 3.98, 49.07], [1.04, 8.03, 49.06], [5.3, 1.97, 49.05], [2.51, 8.04, 47.22], [3.86, 6.0, 47.22], [3.86, 1.99, 47.19], [2.5, 3.97, 47.19], [5.3, 2.01, 45.31], [1.05, 8.0, 45.3], [1.07, 3.99, 45.29], [5.3, 5.97, 45.28], [2.49, 4.02, 43.4], [3.85, 1.98, 43.39], [3.88, 5.99, 43.39], [2.49, 7.97, 43.38], [5.3, 6.02, 41.49], [1.04, 3.98, 41.48], [1.07, 7.99, 41.48], [5.3, 1.93, 41.47], [2.49, 8.02, 39.57], [3.85, 5.98, 39.56], [3.88, 1.96, 39.57], [2.49, 3.93, 39.56], [5.3, 1.99, 37.66], [1.04, 7.98, 37.65], [1.07, 3.96, 37.65], [5.3, 5.93, 37.64], [2.49, 3.99, 35.75], [3.85, 1.94, 35.74], [3.88, 5.96, 35.74], [2.49, 7.93, 35.73], [5.3, 5.99, 33.84], [1.04, 3.94, 33.83], [1.07, 7.96, 33.83], [5.3, 1.89, 33.82], [2.49, 7.99, 31.93], [3.85, 5.96, 31.92], [3.86, 1.93, 31.93], [2.49, 3.91, 31.89], [5.28, 1.96, 30.03], [1.05, 7.97, 30.0], [1.04, 3.94, 30.02], [5.32, 5.94, 30.01], [2.52, 4.03, 28.16], [3.97, 1.97, 28.06], [3.95, 5.94, 28.14], [2.58, 7.92, 28.13], [4.54, 6.03, 50.34], [1.88, 3.96, 50.36], [1.83, 0.02, 50.32], [4.5, 1.96, 50.31]], "relaxed_positions_A": [[3.66, 3.91, 7.24], [3.66, 0.11, 7.25], [2.9, 6.03, 7.94], [0.49, 2.01, 7.86], [5.44, 0.1, 8.19], [5.44, 3.92, 8.19], [5.23, 6.03, 8.23], [2.77, 2.01, 8.3], [1.62, 4.41, 9.3], [1.62, 7.64, 9.3], [4.5, 3.62, 9.91], [4.5, 0.39, 9.91], [0.1, 6.03, 10.71], [2.24, 2.01, 10.81], [2.77, 0.02, 11.02], [2.77, 4.01, 11.02], [3.34, 6.03, 11.15], [5.54, 2.01, 11.35], [1.12, 4.46, 12.21], [1.12, 7.6, 12.21], [3.93, 3.58, 12.78], [3.93, 0.44, 12.78], [2.73, 6.03, 13.63], [0.58, 2.01, 13.73], [0.0, 0.0, 13.95], [0.0, 4.02, 13.95], [5.02, 6.03, 14.16], [2.88, 2.01, 14.26], [1.68, 4.46, 15.11], [1.68, 7.6, 15.11], [4.49, 3.58, 15.68], [4.49, 0.44, 15.68], [0.08, 6.03, 16.54], [2.22, 2.01, 16.64], [2.8, 0.0, 16.85], [2.8, 4.02, 16.85], [3.39, 6.03, 17.06], [5.53, 2.01, 17.16], [1.12, 4.46, 18.02], [1.12, 7.6, 18.02], [3.93, 3.58, 18.58], [3.93, 0.44, 18.58], [2.73, 6.03, 19.44], [0.58, 2.01, 19.54], [0.0, 0.0, 19.75], [0.0, 4.02, 19.75], [5.02, 6.03, 19.96], [2.88, 2.01, 20.06], [1.68, 4.46, 20.92], [1.68, 7.6, 20.92], [4.49, 3.58, 21.46], [4.49, 0.44, 21.46], [0.08, 6.03, 22.48], [2.3, 2.01, 22.5], [2.83, 8.02, 22.59], [2.82, 4.04, 22.59], [3.32, 6.03, 22.79], [5.57, 2.01, 22.91], [1.19, 4.31, 23.83], [1.18, 7.76, 23.81], [3.93, 3.69, 24.37], [3.93, 0.33, 24.36], [2.81, 6.01, 25.18], [0.36, 2.01, 25.22], [5.6, 7.97, 25.52], [5.58, 4.09, 25.54], [5.22, 6.03, 25.03], [2.65, 2.0, 25.41], [1.78, 4.16, 26.6], [1.8, 7.84, 26.58], [5.36, 6.04, 49.05], [1.03, 3.99, 49.03], [1.04, 8.04, 49.02], [5.3, 1.97, 49.01], [2.52, 8.04, 47.18], [3.86, 6.0, 47.18], [3.86, 1.99, 47.15], [2.5, 3.97, 47.15], [5.3, 2.01, 45.27], [1.06, 8.01, 45.27], [1.07, 4.0, 45.26], [5.3, 5.98, 45.24], [2.49, 4.03, 43.36], [3.85, 1.98, 43.35], [3.88, 6.0, 43.35], [2.5, 7.97, 43.34], [5.3, 6.03, 41.45], [1.05, 3.98, 41.44], [1.08, 8.0, 41.44], [5.3, 1.94, 41.43], [2.49, 8.03, 39.53], [3.85, 5.98, 39.53], [3.88, 1.96, 39.53], [2.5, 3.94, 39.52], [5.3, 1.99, 37.62], [1.05, 7.98, 37.61], [1.08, 3.96, 37.61], [5.3, 5.94, 37.6], [2.49, 3.99, 35.71], [3.85, 1.95, 35.7], [3.88, 5.96, 35.7], [2.5, 7.94, 35.69], [5.3, 5.99, 33.8], [1.05, 3.95, 33.79], [1.08, 7.96, 33.79], [5.3, 1.9, 33.78], [2.49, 7.99, 31.88], [3.86, 5.96, 31.87], [3.87, 1.93, 31.88], [2.5, 3.92, 31.85], [5.29, 1.96, 29.99], [1.05, 7.97, 29.94], [1.04, 3.94, 29.96], [5.32, 5.94, 29.98], [2.53, 4.03, 28.12], [3.98, 1.96, 28.01], [3.99, 5.92, 28.07], [2.59, 7.91, 28.09], [4.55, 6.04, 50.3], [1.88, 3.96, 50.32], [1.83, 0.03, 50.28], [4.5, 1.97, 50.27]], "largest_force_eV_per_A": 0.02}, "run_times": ["structure search with the learned potential PET-MAD and D3 (122 atoms): 299 s on 16 vCPUs (Intel Xeon).", "r²SCAN+rVV10 potentials and edges of a bulk crystal in our DFT code, 2 runs (4 to 20 atoms): 4 to 6 s each on 16 vCPUs (AMD EPYC).", "HSE06 band edges of a bulk crystal in our DFT code (20 atoms): 122 s on 60 vCPUs (AMD EPYC).", "HSE06 band edges of a bulk crystal in our DFT code (4 atoms): 7 s on 16 vCPUs (AMD EPYC).", "r²SCAN+rVV10 relaxation of a slab in our DFT code, 3 runs (52 to 122 atoms): 71 to 484 s each on 16 vCPUs (AMD EPYC, Intel Xeon).", "r²SCAN+rVV10 single point of a slab in our DFT code, 3 runs (52 to 122 atoms): 34 to 213 s each on 16 vCPUs (Intel Xeon)."]}